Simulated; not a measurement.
{"property": "how strain changes a point defect's energies", "host": "In0.5Ga0.5As ordered in (001) planes", "formula": "InGaAs2", "defect": "C on a site of As paired with C on a site of As", "symbol": "C_As–C_As", "method": "Plane-wave PAW DFT, in a supercell of 256 sites with one k-point away from Γ, Gaussian smearing of 0.01 eV and no symmetry, at 0 K and without vibrations, dispersion or spin–orbit coupling. Each charge starts from its own lowest site, structure and spin, which a search of many sites, rebonded shapes and random moves had found in r²SCAN and HSE06, without strain and with an older build. Other low shapes or spins were tried again here, and any that came lower was taken. HSE06 relaxed the atoms to 0.005 eV/Å without strain, and to 0.01 at each strain of the series. DD-r²SCAN and r²SCAN each moved the atoms again, without strain. Each method has its own lattice and elastic constants, and its cutoff's middle is 390 eV in HSE06, 450 eV in DD-r²SCAN and 450 eV in r²SCAN. DD-r²SCAN is a dielectric-dependent global hybrid on r²SCAN, whose 8.0% of exact exchange is the inverse of r²SCAN's optical permittivity. Each relaxed cell was searched for lower electronic states. A strained one starts from the unstrained structure and magnetic order, so another form may come lower under strain. Dipoles come from the stress less the perfect supercell's, averaged over the defect's own symmetry. Charged formation energies have Kumagai and Oba's correction, with r²SCAN's static permittivity and its slope in the strain. Their dipoles take the band edge's own slope, in place of the program's estimated offset.", "known_error": "Against measurements, and as a share of their mean size, HSE06 missed the volumes of 12 dopants in Si, Ge, GaAs and diamond by 20% on average, the pressure shifts of 16 levels in Si, Ge, GaAs and InP by 19%, and the traceless dipoles of 6 defects in Si and diamond by 26%, with every clear sign right. Most of those levels' shifts are largely the band's own. No other host was checked, and so no oxide or nitride.", "definitions": "Strain and stress are positive in tension. The conventional cell's a lies along x and its b in the plane of x and y, and tensors are listed as xx, yy, zz, yz, xz and xy. The elastic dipole is minus the formation energy's slope in the strain, with the atoms' chemical potentials fixed. The relaxation volume is that energy's slope in the pressure, where 1 Å³ is 6.24 meV/GPa. It's the crystal's change of volume at a fixed number of sites. An atom's listed neighbours are only its nearest, and may leave out bonds that are over about a tenth longer. This ordered cell's [1 0 0] is zinc blende's [1 1 0]. A charged defect's values depend on where its electrons go, and have the Fermi level tied to the valence band's top unless they name the conduction band. Where a strain splits either edge, dipoles and slopes take its mean, while the series takes the highest valence state and the lowest conduction one. Under biaxial strain the crystal is a film on the named plane with a free face, and under uniaxial stress a bar along the named direction with free sides, both by linear elasticity. Slopes are for the printed orientation under each equivalent plane or direction. The series takes at each sign the one that lowers the energy most, as if the defect could turn. Each charge is oriented and turned by itself, so the difference of two charges' printed slopes needn't be a level's. The values hold only for the printed form and its copies under the host's symmetry. Any form on an unlike site or along an unlike bond wasn't strained, though it can lie close in energy and have slopes of the other sign.", "notes": ["At the charge -2: In the search this pair lay above its separated parts at every Fermi level, so it isn't bound, and would last only while they can't move."], "host_crystal": {"space_group": "P-4m2", "a_b_c_Å": {"HSE06": [4.16, 4.16, 5.926], "DD-r²SCAN": [4.144, 4.144, 5.91], "r²SCAN": [4.153, 4.153, 5.922]}, "volume_per_atom_Å3": {"HSE06": 25.64, "DD-r²SCAN": 25.38, "r²SCAN": 25.54}, "bulk_modulus_GPa": {"HSE06": 64, "DD-r²SCAN": 66, "r²SCAN": 64}, "elastic_constants_in_HSE06_GPa": {"C11": 119, "C12": 24, "C13": 47, "C33": 100, "C44": 47, "C66": 25}, "band_gap_eV": {"HSE06": 0.61, "DD-r²SCAN": 0.67, "r²SCAN": 0.3}, "gap_under_pressure_meV_per_GPa": {"HSE06": 103.9, "DD-r²SCAN": 99.5, "r²SCAN": 96.0}, "dipole_to_add_per_unit_charge_for_the_conduction_band_in_HSE06_eV": [5.9, 5.9, 8.3, 0.0, 0.0, 0.0]}, "states": [{"charge": 2, "net_spin_μB": 0, "structure_in_HSE06": {"point_group_within_0.04_Å": "1", "in_words": "One C has 1 C at 1.25 Å and 1 Ga at 2.08 Å, and lies 0.62 Å from a site of As, which in the perfect crystal has 4 neighbours at a mean 2.56 Å. One C has 1 C at 1.25 Å and 1 Ga at 2.03 Å, and lies 0.64 Å from a site of As, which in the perfect crystal has 4 neighbours at a mean 2.56 Å. A site of As, which in the perfect crystal has 4 neighbours at a mean 2.56 Å, is empty, with 1 In at 2.03 Å, 1 In at 2.32 Å and 2 Ga at 2.99 to 3.08 Å from its middle. The host's other largest moves are In by 0.69 Å, Ga by 0.59 Å, Ga by 0.50 Å and In by 0.37 Å.", "nearest_atoms_Å": ["C -0.07 0.66 1.01", "C -1.31 0.75 1.19", "Ga -2.98 0.70 2.34", "In -0.02 -1.40 -0.72", "Ga 1.55 0.68 2.31", "In 3.09 -1.41 -0.61", "Ga 1.37 1.10 -3.82", "Ga 1.40 -4.00 -3.86"]}, "Bader_charges_and_volumes_in_HSE06": "C -0.57 e and 15.8 Å³; C -0.59 e and 17.2 Å³; the perfect host's As -0.83 e and 31.3 Å³; the perfect host's Ga +0.83 e and 17.1 Å³; the perfect host's In +0.84 e and 22.9 Å³", "elastic_dipole_eV": {"HSE06": [-2.6, 2.2, -5.9, 1.7, -1.4, -0.8], "DD-r²SCAN": [-3.1, 1.5, -6.6, 1.6, -1.5, -0.9], "r²SCAN": [-2.9, 1.5, -6.5, 1.6, -1.4, -0.9]}, "relaxation_volume_Å3": {"HSE06": -5.1, "DD-r²SCAN": -6.3, "r²SCAN": -6.4}, "relaxation_volume_with_the_Fermi_level_at_the_conduction_band_Å3": {"HSE06": 28.2, "DD-r²SCAN": 25.6, "r²SCAN": 24.4}, "slopes_of_the_formation_energy": {"meV_per_%_of_biaxial_strain": {"(0 0 1)": {"HSE06": -51, "DD-r²SCAN": -48, "r²SCAN": -48}}, "meV_per_%_of_strain_under_uniaxial_stress": {"[1 0 0]": {"HSE06": 0, "DD-r²SCAN": 0, "r²SCAN": -1}, "[0 1 0]": {"HSE06": -49, "DD-r²SCAN": -47, "r²SCAN": -46}}}}, {"charge": -2, "net_spin_μB": 0, "structure_in_HSE06": {"point_group_within_0.04_Å": "mm2", "in_words": "One C has 2 Ga at 2.04 Å and 2 In at 2.23 to 2.28 Å, and lies on a site of As, which in the perfect crystal has 4 neighbours at a mean 2.56 Å. A second has the same distances. The host's other largest moves are In by 0.50 Å, In by 0.49 Å, In by 0.49 Å and Ga by 0.44 Å.", "nearest_atoms_Å": ["C 0.00 -1.98 0.00", "C 0.00 1.98 0.00", "Ga 1.69 -2.04 1.14", "Ga -1.69 -2.04 1.14", "Ga 1.69 2.04 1.14", "Ga -1.69 2.04 1.14", "In 0.00 -3.74 -1.37", "In 0.00 3.74 -1.37", "In 0.00 0.00 -1.13"]}, "Bader_charges_and_volumes_in_HSE06": "C -1.43 e and 18.2 Å³; C -1.43 e and 18.2 Å³", "elastic_dipole_eV": {"HSE06": [-26.2, -24.1, -19.3, 0.0, 0.0, 0.0], "DD-r²SCAN": [-26.4, -24.0, -19.4, 0.0, 0.0, 0.0], "r²SCAN": [-25.8, -23.5, -19.1, 0.0, 0.0, 0.0]}, "relaxation_volume_Å3": {"HSE06": -58.3, "DD-r²SCAN": -56.6, "r²SCAN": -57.5}, "relaxation_volume_with_the_Fermi_level_at_the_conduction_band_Å3": {"HSE06": -91.6, "DD-r²SCAN": -88.5, "r²SCAN": -88.2}, "slopes_of_the_formation_energy": {"meV_per_%_of_biaxial_strain": {"(0 0 1)": {"HSE06": 320, "DD-r²SCAN": 317, "r²SCAN": 310}}, "meV_per_%_of_strain_under_uniaxial_stress": {"[1 0 0]": {"HSE06": 167, "DD-r²SCAN": 168, "r²SCAN": 164}, "[0 1 0]": {"HSE06": 145, "DD-r²SCAN": 144, "r²SCAN": 141}}}}], "levels": [{"transition": "(+2/-2)", "above_the_valence_band_eV": {"HSE06": 0.48, "DD-r²SCAN": 0.4, "r²SCAN": 0.23}, "growth_of_its_distance_from_the_valence_band_meV_per_GPa": {"HSE06": -83, "DD-r²SCAN": -78, "r²SCAN": -80}, "growth_of_its_distance_from_the_conduction_band_meV_per_GPa": {"HSE06": 187, "DD-r²SCAN": 178, "r²SCAN": 176}}], "agreement_of_the_methods": "Each of the defect's volumes and slopes has 3 methods. Of the 11 that aren't close to zero, they agree on every sign, and their range is a median 6% of the largest size. They agree on the order of the charges' volumes.", "series_in_HSE06": {"hydrostatic_pressure": {"volume_change_%": [-1.5, 0.0, 1.5], "pressure_GPa": [1.0, 0.0, -0.92], "band_gap_eV": [0.708, 0.608, 0.509], "charge_+2": {"change_in_formation_energy_meV": [-40, 0, 21], "the_same_at_the_conduction_band_meV": [161, 0, -177], "mean_distance_from_C_to_its_1_nearest_C_Å": [1.25, 1.249, 1.249]}, "charge_-2": {"change_in_formation_energy_meV": [-358, 0, 342], "mean_distance_from_C_to_its_2_nearest_Ga_Å": [2.026, 2.035, 2.043]}, "(+2/-2)_above_the_valence_band_eV": [0.396, 0.475, 0.556], "notes": ["At +1.5%, (+2/-2) lies in the conduction band, so the charge -2 isn't stable in the gap there, though the supercell holds it."]}, "biaxial_strain_on_(0 0 1)": {"strain_%": [-2.0, -1.0, 0.0, 1.0, 2.0], "stress_GPa": [-2.12, -1.02, 0.0, 0.96, 1.85], "volume_change_per_unit_strain": 1.05, "band_gap_eV": [0.675, 0.645, 0.608, 0.566, 0.484], "rise_of_the_valence_top_beyond_its_mean_slope_meV": [7, 2, 0, 1, 41], "what_spin–orbit_coupling_would_add_to_that_rise_meV": [1, 0, 0, 0, -10], "charge_+2": {"change_in_formation_energy_meV": [64, 42, 0, -59, -63], "the_same_at_the_conduction_band_meV": [198, 116, 0, -143, -311], "mean_distance_from_C_to_its_1_nearest_C_Å": [1.25, 1.25, 1.249, 1.249, 1.249]}, "charge_-2": {"change_in_formation_energy_meV": [-671, -328, 0, 313, 540], "mean_distance_from_C_to_its_2_nearest_Ga_Å": [2.023, 2.029, 2.035, 2.04, 2.045]}, "(+2/-2)_above_the_valence_band_eV": [0.292, 0.383, 0.475, 0.568, 0.626], "notes": ["At +1% and +2%, (+2/-2) lies in the conduction band, so the charge -2 isn't stable in the gap there, though the supercell holds it."]}, "uniaxial_stress_along_[1 0 0]_unless_another_is_named": {"strain_%": [-1.0, 0.0, 1.0], "stress_GPa": [-0.99, 0.0, 0.95], "volume_change_per_unit_strain": 0.52, "band_gap_eV": [0.587, 0.608, 0.552], "rise_of_the_valence_top_beyond_its_mean_slope_meV": [39, 0, 36], "what_spin–orbit_coupling_would_add_to_that_rise_meV": [-29, 0, -25], "charge_+2": {"direction": ["[1 0 0]", null, "[0 1 0]"], "change_in_formation_energy_meV": [76, 0, 15], "the_same_at_the_conduction_band_meV": [34, 0, -97], "mean_distance_from_C_to_its_1_nearest_C_Å": [1.249, 1.249, 1.249]}, "charge_-2": {"direction": ["[1 0 0]", null, "[0 1 0]"], "change_in_formation_energy_meV": [-249, 0, 73], "mean_distance_from_C_to_its_2_nearest_Ga_Å": [2.03, 2.035, 2.035]}, "(+2/-2)_above_the_valence_band_eV": [0.394, 0.475, 0.49]}}, "run_times": ["r²SCAN relaxation and search for lower states of the perfect supercell, in the DFT code (256 atoms): 312 s on 32 vCPUs (AMD EPYC).", "r²SCAN relaxation, in the DFT code, 2 runs (256 atoms): 315 to 1,341 s each on 16 vCPUs (Intel Xeon).", "HSE06 relaxation and search for lower states of the perfect supercell, in the DFT code (256 atoms): 104 s on one H200.", "HSE06 relaxation and search for lower states, in the DFT code, 2 runs (256 atoms): 109 to 117 s each on one H100.", "HSE06 relaxations and searches for lower states under strain of the perfect supercell, in the DFT code, 4 runs (256 atoms): 194 to 353 s each on one H200.", "HSE06 relaxations and searches for lower states under strain, in the DFT code, 2 runs (256 atoms): 825 to 890 s each on one H100.", "DD-r²SCAN relaxation and search for lower states of the perfect supercell, in the DFT code (256 atoms): 133 s on one H200.", "DD-r²SCAN relaxation and search for lower states, in the DFT code, 2 runs (256 atoms): 143 s each on one H100.", "r²SCAN relaxation and search for lower states, in the DFT code, 2 runs (256 atoms): 977 to 1,677 s each on 32 vCPUs (Intel Xeon)."]}